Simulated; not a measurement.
{"reaction": "Ru(MeCp)2 + AlCl3 → Ru(MeCp)Cl + Al(MeCp)Cl2", "what": "Exchange of ligands in the gas: MeCp on Ru changes places with Cl on the Al of AlCl3.", "abbreviations": {"MeCp": "methylcyclopentadienyl, C6H7"}, "about": "One reaction of two uncharged molecules in the gas. The first is a precursor for atomic layer or chemical vapour deposition, a fragment of one or the product of its earlier exchanges, and the other a co-reactant, etchant, by-product or radical that it may meet. Such reactions run where doses overlap, and are only analogues of those on a surface. The reaction was listed by rule, so the same pair may react faster in another way, and its molecules may never have been made. Each is taken as a monomer, though some, such as BH3 and many of Al's, dimerise. Formulas show which atoms are joined, and no multiple bonds.", "method": {"program": "PySCF 2.15.1, in Gaussian basis sets with density fitting. Elements beyond Kr have scalar-relativistic core potentials, and lighter ones no relativity.", "search": "The learned potential OrbMol-v2 searched each molecule's shapes, conformers and spins. It sought the path from random guesses with the bonds half made, and by drawing the free molecules together, and followed each saddle down on both sides. Isomers of one complex are taken to interconvert freely.", "structures": "The lowest few forms of each molecule and the lowest path's saddles were relaxed in ωB97X-D3(BJ), in def2-TZVP with def2-SVP on C and H. So were that path's intermediates, and the reactants' complex and the deepest one where the potential binds them by over 34 kJ/mol, in one whole spin. That functional also gave the harmonic vibrations (by finite differences), the dipoles, the Mayer bond orders and the Hirshfeld charges, whose free atoms are spherical, spin-restricted Hartree–Fock ones.", "energies": "Single points on those structures in def2-TZVPD, with no counterpoise correction. ωB97M-V is the main method, and each molecule has the spin that is lowest in it. Open shells are unrestricted, and so is a singlet saddle, pair's complex or molecule with a partly filled d shell, where ωB97X-D3(BJ) finds that lower. Those states were tested for stability only in that functional, from which the others start. The d⁰ molecules of Cr, Ru and Os were tested too, unless a doubt says otherwise, but are taken as open shells only where all four functionals prefer that by 8 kJ/mol or more, since exact exchange favours it. Other singlet molecules are restricted and untested. r²SCAN has no exact exchange, and usually puts barriers too low. Spin–orbit coupling is left out, but for the levels of free O, OH and halogen atoms, which are from separate first-order PBE0 runs in our DFT code.", "thermal_terms": "Ideal gases at 1 bar, of rigid rotors with unscaled harmonic vibrations, each in one conformer. The entropy of modes under about 100 cm⁻¹ is damped by Grimme's formula. All the methods share these terms.", "rates": "Transition-state theory from the free reactants over each saddle, with Eckart's tunnelling. That is in series with their meeting, as hard spheres 5 Å across, and with the products' parting, by detailed balance with such a meeting (or for a single product, with its falling apart at kT/h). They're forward rates, in the limit of high pressure, with any complex in a steady state. An error of 10 kJ/mol changes one eightfold at 300 °C. The shared entropies' error can be tenfold too, and isn't in the spread."}, "known_errors": ["Against measurements on small molecules, ωB97M-V missed three of our five marks. Its reaction enthalpies are off by 7 kJ/mol on average (8%) in 27 cases with no transition metal, which passed, and by 20 (24%) in 14 with one, which missed. Its 16 rates of abstraction are off threefold on average, which passed. Its 12 other rates are off twentyfold, and their changes between like cases by 106%, which missed. The worst are its only two of transition metals: Ti(NMe2)4 with NH3 is ten million times too slow, for no known reason, and Fe(CO)4 with H2, which changes spin, 20,000 times too fast. Its 20 activation energies are off by 7 kJ/mol (42%), which missed. In that order CCSD(T), which lacks that Ti case, is off by 6%, 16%, elevenfold, eightfold and 21%. Four more cases have no calculated rate. Nearly all the rates are of silanes and germanes, and none is of Mo, W, Ru, Rh or Ir, nor of an exchange between centres, a silylation, an addition to an oxo or a transfer of O.", "In 47 random cases with a rate, most of them small, a separate search from other random starts gave one over ten times higher in 1 (2%), by 300,000 times, and over ten times lower in 2.", "DFT refines only the potential's lowest saddle for a stage, unless that fails. "], "molecules": {"Ru(MeCp)2": {"spin": "singlet", "reacting_bonds": ["Ru–C 2.16 Å, order 0.49; summed over that group's 5 donor atoms, 2.42"], "charges_e": ["Ru +0.30"], "dipole_D": 0.61, "symmetry_number": 2}, "AlCl3": {"spin": "singlet", "reacting_bonds": ["Al–Cl 2.07 Å, order 1.27"], "charges_e": ["Al +0.54"], "dipole_D": 0.0, "symmetry_number": 6}, "Ru(MeCp)Cl": {"spin": "singlet", "reacting_bonds": ["Ru–Cl 2.26 Å, order 0.88"], "charges_e": ["Ru +0.32"], "dipole_D": 4.54, "symmetry_number": 1}, "Al(MeCp)Cl2": {"spin": "singlet", "reacting_bonds": ["Al–C 2.19 Å, order 0.48; summed over that group's 5 donor atoms, 2.15"], "charges_e": ["Al +0.46"], "dipole_D": 4.4, "symmetry_number": 1}}, "reaction_enthalpy_at_298_K_kJ_mol": {"ωB97M-V": 241.1, "PW6B95-D3(BJ)": 229.6, "PBE0-D3(BJ)": 232.7, "r²SCAN-D4": 229.8, "range": "11.5 kJ/mol, 5% of their mean size", "signs": "agree"}, "of_which_zero_point_kJ_mol": -2.6, "reaction_entropy_at_298_K_J_mol_K": 46.9, "ωB97M-V_reaction_free_energy_at_1_bar_kJ_mol": {"100 °C": 224.1, "200 °C": 220.3, "300 °C": 216.5, "400 °C": 212.9}, "paths": [{"whole_spin": "singlet", "tries": 80, "path": "The lowest found. A lower one may exist.", "stages": [{"saddle_between": "the reactants' complex and an intermediate with both the old and the new bonds, by descents on the potential, whose saddle is like this one", "imaginary_mode_cm-1": "132i", "enthalpy_over_the_free_reactants_at_298_K_kJ_mol": {"ωB97M-V": 48.2, "PW6B95-D3(BJ)": 42.0, "PBE0-D3(BJ)": 41.4, "r²SCAN-D4": 36.8, "range": "11.4 kJ/mol, 27% of their mean size", "signs": "agree"}, "of_which_zero_point_kJ_mol": -0.3, "entropy_at_298_K_J_mol_K": -174.0, "parting": ["Ru–C 2.14 Å, order 0.48; summed over that group's 5 donor atoms, 1.69", "Al–Cl 2.16 Å, order 0.89"], "forming": ["Ru–Cl 2.87 Å, order 0.23", "Al–C 2.02 Å, order 0.72; summed over that group's 5 donor atoms, 0.74"], "charge_on_the_first_reactants_atoms_e": 0.36, "structure_Å": "Ru 0.00 0.00 0.00; C -0.36 3.71 0.39; H -1.25 3.84 1.02; H 0.53 3.62 1.03; H -0.21 4.62 -0.22; C -0.48 2.52 -0.50; C 0.50 2.15 -1.54; H 0.67 2.95 -2.29; C -0.03 0.86 -2.08; H 0.43 0.33 -2.92; C -1.32 0.63 -1.57; H -2.04 -0.11 -1.92; C -1.55 1.61 -0.52; H -2.44 1.68 0.10; C 2.51 -2.09 0.20; H 2.79 -3.08 0.60; H 3.18 -1.34 0.64; H 2.67 -2.09 -0.88; C 1.08 -1.79 0.53; C 0.59 -1.19 1.75; H 1.21 -0.83 2.57; C -0.82 -1.11 1.69; H -1.48 -0.69 2.45; C -1.23 -1.65 0.42; H -2.26 -1.75 0.08; C -0.06 -2.09 -0.27; H -0.03 -2.56 -1.26; Al 2.43 2.07 -0.94; Cl 3.49 0.70 -2.17; Cl 3.20 4.05 -0.96; Cl 2.27 1.36 1.10"}, {"no_barrier": "On the potential the free products can fall together into an intermediate with both the old and the new bonds with no barrier. ωB97X-D3(BJ) single points at 20 places on that approach, from +5 to -219 kJ/mol over those molecules in their lowest spins, show none over 4 kJ/mol, though one between two of them wouldn't show, and that functional and basis tend to bind more than ωB97M-V does."}], "lowest_complexes_found": [{"what": "the reactants' complex", "enthalpy_over_the_free_reactants_at_298_K_kJ_mol": {"ωB97M-V": -69.8, "PW6B95-D3(BJ)": -71.3, "PBE0-D3(BJ)": -73.7, "r²SCAN-D4": -71.0, "range": "3.9 kJ/mol, 5% of their mean size", "signs": "agree"}, "entropy_at_298_K_J_mol_K": -163.1, "parting": ["Ru–C 2.14 Å, order 0.47; summed over that group's 5 donor atoms, 2.24", "Al–Cl 2.10 Å, order 1.16"], "forming": ["Ru–Cl 5.03 Å, order 0.00", "Al–C 2.20 Å, order 0.41; summed over that group's 5 donor atoms, 0.54"], "charge_on_the_first_reactants_atoms_e": 0.32}, {"what": "an intermediate with both the old and the new bonds", "enthalpy_over_the_free_reactants_at_298_K_kJ_mol": {"ωB97M-V": 68.0, "PW6B95-D3(BJ)": 63.5, "PBE0-D3(BJ)": 59.1, "r²SCAN-D4": 57.0, "range": "11.0 kJ/mol, 18% of their mean size", "signs": "agree"}, "entropy_at_298_K_J_mol_K": -151.6, "parting": ["Ru–C 2.35 Å, order 0.35; summed over that group's 5 donor atoms, 0.81", "Al–Cl 2.19 Å, order 0.77"], "forming": ["Ru–Cl 2.45 Å, order 0.49", "Al–C 2.05 Å, order 0.68; summed over that group's 5 donor atoms, 0.89"], "charge_on_the_first_reactants_atoms_e": 0.27}]}], "rates": {"°C": [100, 200, 300, 400], "log10_rate_constant_cm3_per_molecule_and_s": {"ωB97M-V": [-41.0, -33.9, -29.3, -26.0], "PW6B95-D3(BJ)": [-39.4, -32.7, -28.2, -25.2], "PBE0-D3(BJ)": [-39.8, -33.0, -28.5, -25.4], "r²SCAN-D4": [-39.4, -32.7, -28.3, -25.2], "range": [1.6, 1.2, 1.1, 0.8]}, "ωB97M-V_log10_chance_per_collision": [-31.4, -24.3, -19.8, -16.5], "ωB97M-V_limited_at_300_°C_by": "the products' parting, so this is only a ceiling, and the need to line up can make the real rate far lower", "ωB97M-V_tunnelling_factor_at_the_highest_saddle": [1.0, 1.0, 1.0, 1.0]}, "run_times": ["search over shapes, conformers and spins, with the learned potential OrbMol-v2 (27 atoms): 186 s on 16 vCPUs (AMD EPYC).", "ωB97X-D3(BJ) relaxations and vibrations, and single points in four functionals, in PySCF, 3 runs (15 to 27 atoms): 974 to 5,240 s each on 8 vCPUs (AMD EPYC, Intel Xeon).", "search over shapes, conformers and spins, with the learned potential OrbMol-v2, 3 runs (4 to 16 atoms): 13 to 75 s each on 4 vCPUs (AMD EPYC).", "ωB97X-D3(BJ) relaxations and vibrations, and single points in four functionals, in PySCF (4 atoms): 68 s on 4 vCPUs (AMD EPYC).", "search for a reaction's path, with the learned potential OrbMol-v2 (31 atoms): 921 s on 16 vCPUs (Intel Xeon).", "ωB97X-D3(BJ) saddle search and vibrations, and single points in four functionals, in PySCF (31 atoms): 4,111 s on 32 vCPUs (AMD EPYC).", "ωB97X-D3(BJ) single points along a path, in PySCF (31 atoms): 2,062 s on 32 vCPUs (AMD EPYC).", "ωB97X-D3(BJ) relaxation of a complex, its vibrations, and single points in four functionals, in PySCF, 2 runs (31 atoms): 10,993 to 13,029 s each on 32 vCPUs (AMD EPYC)."]}